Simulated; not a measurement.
{"material": "amorphous Si₅₂La₄₈ oxynitride with 6% N", "family": "silicate, aluminate and oxynitride glasses", "design": {"Al": 0, "Mg": 0, "Sr": 0, "La": 48, "Y": 0, "Sc": 0, "Ta": 0, "Ti": 0, "nitrogen": 6}, "nominal_atomic_percent": {"Si": 19.2, "La": 17.72, "O": 59.3, "N": 3.79}, "method": "One small cell of this glass, which a learned potential quenched from the melt. r²SCAN in the DFT code relaxed the atoms without spin, in a cell whose volume the potential had set, and HSE06 was run on the result. A gap lies between a cell's highest filled and lowest empty levels at Γ, so tail and defect states count. The formation energy is from the elements' crystals and O₂ and N₂ molecules, with no correction. The quench is many orders of magnitude faster than any real melt's, and the glass has no hydrogen or pores, so a deposited film may be denser or lighter. This composition may crystallise, unmix or lose nitrogen when it is really melted.", "check_against_measurements": "None of these values has been checked against measurements.", "atoms_in_the_cell": {"La": 15, "N": 3, "O": 48, "Si": 15}, "shows_crystalline_order": false, "formation_energy_ev_per_atom": -3.249, "r2scan_gap_ev": 3.805, "hse06_gap_ev": 4.823, "relaxation": {"converged": true, "steps": 8, "energy_change_ev": -0.122, "largest_force_left_ev_per_angstrom": 0.052}, "structure_from_the_learned_potential": {"cubic_cell_side_angstrom": 10.618, "positions_angstrom": {"La": [[2.741, 6.524, 7.618], [2.473, 1.181, 10.281], [6.721, 5.767, 0.964], [6.504, 9.919, 0.02], [10.565, 4.197, 9.786], [8.125, 8.195, 3.655], [3.367, 0.451, 3.512], [1.741, 6.9, 3.996], [10.037, 1.931, 2.008], [5.315, 8.723, 6.175], [10.485, 0.272, 5.319], [5.379, 5.366, 4.427], [7.304, 5.192, 7.396], [2.859, 4.319, 1.464], [6.875, 1.671, 6.381]], "N": [[4.988, 7.675, 0.386], [2.354, 7.861, 9.725], [6.292, 1.78, 0.425]], "O": [[0.94, 8.145, 1.538], [5.4, 3.985, 2.015], [10.399, 7.281, 9.838], [1.192, 1.863, 3.823], [2.047, 4.39, 8.446], [1.601, 9.351, 3.833], [0.675, 3.456, 5.827], [9.171, 1.4, 7.043], [8.658, 3.136, 0.264], [9.187, 4.939, 5.229], [5.999, 7.269, 2.785], [9.755, 9.827, 8.19], [8.363, 1.362, 4.029], [0.233, 1.515, 9.203], [6.627, 10.145, 4.643], [1.928, 0.513, 6.401], [8.296, 0.889, 9.576], [6.429, 3.791, 5.765], [10.039, 4.016, 2.871], [3.808, 1.915, 1.708], [4.561, 8.035, 8.306], [3.786, 3.403, 10.112], [7.128, 9.796, 7.497], [0.869, 6.078, 6.123], [3.17, 2.567, 5.34], [7.76, 5.482, 3.039], [8.271, 5.68, 9.779], [9.941, 9.915, 2.929], [7.123, 3.004, 8.599], [1.161, 2.876, 0.765], [7.366, 10.164, 2.17], [9.727, 4.701, 7.653], [9.996, 6.676, 3.486], [8.441, 7.593, 8.108], [3.583, 6.529, 2.496], [4.538, 4.819, 7.86], [2.28, 4.423, 3.832], [3.667, 7.007, 5.501], [8.005, 8.024, 0.193], [4.174, 9.209, 2.596], [3.504, 2.192, 7.932], [9.089, 8.943, 5.81], [1.444, 0.155, 1.59], [6.626, 6.855, 5.684], [1.271, 5.754, 0.55], [5.844, 1.563, 3.131], [4.565, 0.538, 6.113], [4.129, 10.024, 10.011]], "Si": [[1.765, 3.142, 4.663], [9.587, 0.821, 8.516], [8.561, 9.052, 7.338], [7.098, 0.514, 3.432], [7.508, 2.335, 10.035], [1.168, 7.316, 0.119], [5.403, 2.356, 1.703], [8.806, 7.22, 9.681], [3.952, 8.386, 9.819], [4.599, 7.76, 2.041], [9.265, 5.206, 3.59], [3.556, 3.748, 8.566], [10.474, 4.821, 6.247], [3.252, 1.395, 6.529], [0.796, 9.532, 2.396]]}}, "structure_relaxed_by_dft": {"cubic_cell_side_angstrom": 10.618, "positions_angstrom": {"La": [[2.678, 6.537, 7.638], [2.504, 1.165, 10.254], [6.73, 5.738, 0.942], [6.552, 9.909, 10.601], [10.545, 4.217, 9.795], [8.1, 8.141, 3.702], [3.374, 0.426, 3.489], [1.772, 6.92, 3.995], [10.039, 1.927, 1.976], [5.297, 8.743, 6.242], [10.489, 0.313, 5.299], [5.341, 5.399, 4.418], [7.328, 5.192, 7.364], [2.862, 4.324, 1.458], [6.885, 1.684, 6.378]], "N": [[5.02, 7.647, 0.38], [2.367, 7.868, 9.788], [6.292, 1.777, 0.41]], "O": [[0.858, 8.166, 1.54], [5.394, 3.965, 2.022], [10.428, 7.219, 9.797], [1.208, 1.882, 3.798], [2.01, 4.41, 8.496], [1.584, 9.36, 3.818], [0.683, 3.445, 5.801], [9.18, 1.373, 7.055], [8.647, 3.157, 0.267], [9.176, 4.925, 5.215], [6.008, 7.267, 2.783], [9.746, 9.816, 8.262], [8.329, 1.328, 4.069], [0.259, 1.503, 9.2], [6.584, 10.096, 4.632], [1.966, 0.471, 6.364], [8.312, 0.918, 9.584], [6.439, 3.82, 5.767], [10.029, 4.014, 2.858], [3.812, 1.895, 1.701], [4.538, 8.0, 8.318], [3.821, 3.411, 10.1], [7.127, 9.789, 7.572], [0.862, 6.06, 6.083], [3.176, 2.557, 5.318], [7.774, 5.522, 3.043], [8.268, 5.677, 9.762], [9.933, 9.981, 2.933], [7.119, 3.03, 8.597], [1.165, 2.881, 0.728], [7.367, 10.146, 2.173], [9.731, 4.659, 7.631], [10.015, 6.672, 3.505], [8.444, 7.588, 8.103], [3.604, 6.519, 2.495], [4.477, 4.831, 7.827], [2.308, 4.447, 3.843], [3.655, 7.07, 5.514], [8.052, 8.013, 0.194], [4.167, 9.181, 2.583], [3.419, 2.208, 7.932], [9.082, 8.993, 5.843], [1.44, 0.151, 1.566], [6.637, 6.891, 5.638], [1.247, 5.766, 0.624], [5.841, 1.536, 3.127], [4.602, 0.586, 6.172], [4.18, 10.01, 10.003]], "Si": [[1.782, 3.156, 4.642], [9.604, 0.817, 8.533], [8.564, 9.068, 7.374], [7.082, 0.475, 3.445], [7.512, 2.35, 10.028], [1.154, 7.314, 0.147], [5.411, 2.344, 1.702], [8.824, 7.208, 9.667], [3.968, 8.373, 9.834], [4.618, 7.741, 2.03], [9.276, 5.211, 3.581], [3.517, 3.768, 8.565], [10.472, 4.802, 6.222], [3.252, 1.409, 6.519], [0.77, 9.554, 2.39]]}}, "run_times": ["a learned potential's quench at 7 K/ps in LAMMPS, 4 melts to a run, 4 runs (401 atoms): 2,391 to 4,129 s each on 4 vCPUs (AMD EPYC, Intel Xeon).", "a learned potential's quench of 6 small cells in LAMMPS (81 atoms): 235 s on 4 vCPUs (AMD EPYC).", "r²SCAN relaxation, 6 runs (76 to 81 atoms): 47 to 122 s each on 16 vCPUs (AMD EPYC, Intel Xeon).", "r²SCAN single point, 6 runs (76 to 81 atoms): 9 to 21 s each on 16 vCPUs (AMD EPYC, Intel Xeon).", "HSE06 single point, 6 runs (76 to 81 atoms): 23 to 39 s each on 16 vCPUs (Intel Xeon)."]}